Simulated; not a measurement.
{"series": "Adsorption of the hydrides of group 16 on Ru(0001), with a full layer of H in fcc hollows", "what_changes": "the element", "about": "These values are gathered from the members' own records, and the series may have further members that aren't given here. A pair of members is compared in the methods that have both. The methods disagree on it if two put it in opposite orders, each by more than any stated margin, and it's otherwise too close to tell if one is within that margin. Signs are counted likewise. A percentage is null where the mean size is within the margin. Agreement between methods doesn't show that they're right.", "quantities": [{"quantity": "adsorption energy, in eV", "methods_and_checks": ["Plane-wave PAW DFT, with one adsorbate in a periodic slab's cell. A learned potential proposed the poses, r²SCAN+rVV10 relaxed the best, and the other functionals took its lowest structure, which they relaxed again on metals and left as it was elsewhere, so another form may be lower in them. Each value is for the lowest structure found in which the adsorbate stays whole, counted from the clean slab and the free adsorbate, and is negative for binding. A member that reacted in every start, or in effect in its lowest structure, is missing. Reactions weren't searched for and no barrier was calculated, so a member with no remark on a lower product may be only metastable too. Members can also differ in their cell, as each one's coverage shows, and unlike surfaces in their slab's thickness and in how fully they're ended."], "members": [{"member": "H2O", "note": "1.0 per nm²; no bond to the surface; its class is unchecked against measurements", "r²SCAN+rVV10": -0.18, "rev-vdW-DF2": -0.13, "vdW-DF2": -0.13}, {"member": "H2S", "note": "1.0 per nm²; no bond to the surface; its class is unchecked against measurements", "r²SCAN+rVV10": -0.21, "rev-vdW-DF2": -0.18, "vdW-DF2": -0.17}, {"member": "H2Se", "note": "1.0 per nm²; no bond to the surface; its class is unchecked against measurements", "r²SCAN+rVV10": -0.24, "rev-vdW-DF2": -0.2, "vdW-DF2": -0.2}], "agreement": {"margin": 0.05, "all methods": {"on_each_member's_sign": {"agree": 3, "disagree": 0}, "on_each_pair's_order": {"agree": 1, "disagree": 0, "too_close_to_tell": 2}}, "rev-vdW-DF2 against r²SCAN+rVV10": {"on_each_member's_sign": {"agree": 3, "disagree": 0}, "on_each_pair's_order": {"agree": 1, "disagree": 0, "too_close_to_tell": 2}, "mean_difference": 0.04, "mean_absolute_difference_as_percent_of_the_mean_size": 19.0, "mean_absolute_difference_in_changes_between_members_as_percent_of_their_mean_size": null}, "vdW-DF2 against r²SCAN+rVV10": {"on_each_member's_sign": {"agree": 3, "disagree": 0}, "on_each_pair's_order": {"agree": 1, "disagree": 0, "too_close_to_tell": 2}, "mean_difference": 0.0433, "mean_absolute_difference_as_percent_of_the_mean_size": 20.6, "mean_absolute_difference_in_changes_between_members_as_percent_of_their_mean_size": null}}}]}